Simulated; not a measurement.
{"material": "amorphous La₅₄Si₃₉Ta₇ oxynitride with 14% N", "family": "silicate, aluminate and oxynitride glasses", "design": {"Al": 0, "Mg": 0, "Sr": 0, "La": 54, "Y": 0, "Sc": 0, "Ta": 7, "Ti": 0, "nitrogen": 14}, "nominal_atomic_percent": {"La": 20.38, "Si": 14.72, "Ta": 2.64, "O": 53.54, "N": 8.72}, "method": "One small cell of this glass, which a learned potential quenched from the melt. r²SCAN in the DFT code relaxed the atoms without spin, in a cell whose volume the potential had set, and HSE06 was run on the result. A gap lies between a cell's highest filled and lowest empty levels at Γ, so tail and defect states count. The formation energy is from the elements' crystals and O₂ and N₂ molecules, with no correction. The quench is many orders of magnitude faster than any real melt's, and the glass has no hydrogen or pores, so a deposited film may be denser or lighter. This composition may crystallise, unmix or lose nitrogen when it is really melted.", "check_against_measurements": "None of these values has been checked against measurements.", "atoms_in_the_cell": {"La": 17, "N": 7, "O": 44, "Si": 12, "Ta": 2}, "shows_crystalline_order": false, "formation_energy_ev_per_atom": -3.132, "r2scan_gap_ev": 3.998, "hse06_gap_ev": 5.019, "relaxation": {"converged": true, "steps": 8, "energy_change_ev": -0.157, "largest_force_left_ev_per_angstrom": 0.017}, "structure_from_the_learned_potential": {"cubic_cell_side_angstrom": 10.689, "positions_angstrom": {"La": [[5.631, 2.265, 5.253], [8.864, 6.52, 8.255], [9.307, 9.58, 0.382], [4.192, 7.707, 4.041], [5.013, 5.689, 7.44], [9.254, 4.068, 1.316], [5.09, 4.341, 1.413], [2.905, 8.506, 10.264], [2.188, 4.239, 9.814], [9.302, 6.826, 4.506], [9.368, 1.759, 8.733], [9.32, 1.376, 4.394], [1.859, 3.669, 3.82], [4.687, 1.029, 9.342], [0.448, 9.386, 6.665], [1.059, 1.321, 0.899], [7.24, 9.672, 6.89]], "N": [[1.573, 3.818, 6.614], [7.455, 4.436, 8.103], [2.224, 7.891, 2.289], [5.786, 1.506, 0.959], [6.969, 8.31, 3.54], [0.926, 5.496, 1.214], [2.956, 9.719, 5.342]], "O": [[9.29, 0.185, 6.955], [5.039, 3.932, 9.533], [0.77, 5.599, 4.707], [7.241, 3.964, 0.118], [7.828, 9.068, 9.256], [7.692, 10.611, 2.215], [3.33, 6.21, 5.635], [0.034, 2.672, 2.8], [6.833, 1.989, 8.911], [9.381, 6.118, 10.552], [5.132, 10.36, 3.053], [5.006, 8.337, 6.442], [7.13, 0.149, 4.716], [2.685, 2.067, 8.431], [7.752, 2.496, 2.685], [4.977, 0.183, 7.026], [4.58, 2.665, 3.242], [3.257, 0.111, 0.595], [10.665, 0.135, 9.76], [10.192, 7.682, 1.951], [7.141, 7.951, 0.776], [6.411, 6.956, 9.009], [0.728, 0.61, 5.156], [0.25, 8.578, 4.288], [8.06, 5.993, 2.526], [2.943, 9.408, 8.04], [0.405, 6.997, 7.159], [2.505, 0.906, 3.215], [0.561, 7.906, 10.308], [8.732, 8.082, 6.453], [0.346, 10.062, 2.069], [2.73, 5.844, 8.215], [6.369, 4.595, 5.618], [8.086, 2.664, 5.957], [0.13, 3.113, 10.16], [3.335, 6.167, 0.392], [5.225, 9.198, 9.95], [3.109, 2.725, 1.006], [2.98, 1.783, 5.582], [5.479, 6.508, 2.265], [3.16, 5.333, 2.853], [8.945, 5.23, 6.158], [4.325, 3.389, 6.872], [8.633, 1.388, 0.428]], "Si": [[3.941, 9.579, 6.733], [6.706, 9.951, 3.389], [6.541, 8.266, 9.941], [2.376, 6.245, 1.752], [6.956, 7.172, 2.264], [7.393, 1.438, 1.49], [0.728, 8.608, 2.726], [2.306, 0.469, 4.786], [6.652, 3.584, 9.328], [10.663, 6.752, 0.609], [7.73, 4.197, 6.436], [2.826, 2.748, 6.956]], "Ta": [[4.205, 1.133, 1.998], [1.674, 5.728, 6.449]]}}, "structure_relaxed_by_dft": {"cubic_cell_side_angstrom": 10.689, "positions_angstrom": {"La": [[5.588, 2.272, 5.262], [8.857, 6.488, 8.269], [9.28, 9.58, 0.416], [4.142, 7.705, 4.048], [4.977, 5.713, 7.437], [9.294, 4.065, 1.295], [5.164, 4.362, 1.449], [2.932, 8.506, 10.267], [2.211, 4.254, 9.831], [9.345, 6.781, 4.478], [9.377, 1.787, 8.723], [9.32, 1.421, 4.445], [1.919, 3.638, 3.788], [4.681, 1.013, 9.313], [0.415, 9.356, 6.654], [1.039, 1.317, 0.889], [7.257, 9.643, 6.834]], "N": [[1.52, 3.768, 6.609], [7.404, 4.45, 8.099], [2.242, 7.891, 2.273], [5.786, 1.525, 0.998], [6.958, 8.345, 3.551], [0.955, 5.496, 1.209], [2.943, 9.7, 5.37]], "O": [[9.306, 0.191, 6.903], [5.012, 3.895, 9.584], [0.788, 5.57, 4.658], [7.258, 3.951, 0.109], [7.849, 9.07, 9.241], [7.665, 10.633, 2.205], [3.321, 6.157, 5.618], [0.034, 2.678, 2.812], [6.825, 1.988, 8.921], [9.411, 6.11, 10.551], [5.123, 10.427, 3.076], [4.996, 8.31, 6.435], [7.127, 0.174, 4.716], [2.663, 2.045, 8.435], [7.74, 2.538, 2.695], [4.983, 0.155, 7.035], [4.549, 2.715, 3.245], [3.257, 0.143, 0.568], [10.626, 0.16, 9.751], [10.207, 7.668, 1.955], [7.153, 7.956, 0.774], [6.405, 6.971, 8.998], [0.727, 0.605, 5.147], [0.28, 8.561, 4.278], [8.025, 6.01, 2.535], [2.969, 9.377, 8.056], [0.409, 6.931, 7.144], [2.544, 0.873, 3.235], [0.583, 7.911, 10.3], [8.78, 8.075, 6.433], [0.37, 10.047, 2.05], [2.739, 5.802, 8.188], [6.346, 4.587, 5.607], [8.058, 2.666, 5.995], [0.097, 3.119, 10.186], [3.359, 6.186, 0.382], [5.258, 9.219, 9.952], [3.083, 2.741, 1.056], [2.99, 1.759, 5.597], [5.456, 6.567, 2.264], [3.194, 5.349, 2.847], [8.93, 5.211, 6.153], [4.294, 3.392, 6.893], [8.653, 1.412, 0.454]], "Si": [[3.949, 9.557, 6.744], [6.689, 9.984, 3.389], [6.562, 8.277, 9.931], [2.401, 6.247, 1.744], [6.94, 7.205, 2.277], [7.405, 1.472, 1.507], [0.744, 8.599, 2.716], [2.306, 0.452, 4.792], [6.625, 3.581, 9.336], [0.002, 6.755, 0.602], [7.701, 4.204, 6.438], [2.801, 2.733, 6.967]], "Ta": [[4.186, 1.182, 1.974], [1.661, 5.687, 6.42]]}}, "run_times": ["a learned potential's quench at 7 K/ps in LAMMPS, 4 melts to a run, 4 runs (397 to 403 atoms): 2,336 to 5,175 s each on 4 vCPUs (AMD EPYC, Intel Xeon).", "a learned potential's quench of 6 small cells in LAMMPS (82 atoms): 325 s on 4 vCPUs (AMD EPYC).", "r²SCAN relaxation, 6 runs (77 to 82 atoms): 49 to 181 s each on 16 vCPUs (AMD EPYC, Intel Xeon).", "r²SCAN single point, 6 runs (77 to 82 atoms): 7 to 15 s each on 16 vCPUs (AMD EPYC, Intel Xeon).", "HSE06 single point, 6 runs (77 to 82 atoms): 20 to 42 s each on 16 vCPUs (AMD EPYC, Intel Xeon)."]}